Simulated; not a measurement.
{"formula": "Rh6CuAl5", "space_group": "Cmmm", "property": "orbital make-up of the electronic states", "method": {"name": "r²SCAN, with Löwdin's projections of the states", "program": "our DFT code", "known_error": "In our tests on 61 crystals, our DFT code and VASP agreed within 0.05 eV on a centre and 1 point on a share nine times in ten, but another choice of orbitals often changes a share by 10 to 60% of itself, and typically moves a centre by 0.1 eV, or by 0.3 for an early metal's d and 0.7 for a metal's p."}, "notes": ["Our DFT code projects the states on free atoms' orbitals, made orthogonal by Löwdin's method, and our own script averages over energy, so counts and shares are approximate.", "A shell's centre is the mean energy of the middle 80% of its filled states, over all its element's atoms, and its marks are the means around their 10% and 90% points. Its count includes its share of the bonds, so a formally empty shell has one too.", "Energies are from the Fermi level, and states are counted down to −12 eV, or −17 for Al 3p. A shell may have gaps between its marks, so its centre is a mean and needn't be a level. Weight in a distant band can pull a mark far out, and the centre too.", "Densities of states are of both spins, and are converged to about 5%, except beside narrow peaks and in dips. Those at the Fermi level are averaged over about 0.1 eV, so beside a steep edge they take in its tail.", "The rest of the states lies in shells that aren't named, such as most elements' outer s, or in no orbital, as between the atoms. Most metals' empty p shells aren't projected on, so their neighbours' counts and shares take in part of that weight."], "structure": {"cell": {"a": 4.198, "b": 12.592, "c": 5.942}, "sites": [["Rh", "4k", 0, 0, 0.254], ["Rh", "8n", 0, 0.3317, 0.2501], ["Cu", "2b", 0.5, 0, 0], ["Al", "2c", 0.5, 0, 0.5], ["Al", "4i", 0, 0.163, 0], ["Al", "4j", 0, 0.1672, 0.5]], "relaxed_in": "r²SCAN", "starting_structure": "a guess, made by putting other elements into another crystal's structure, and relaxing or resizing it with learned potentials"}, "values": {"filled_shells": {"Rh 4d": {"electrons_per_atom": 8.5, "centre_eV": -2.96, "lower_mark_eV": -5.3, "upper_mark_eV": -1.1}, "Cu 3d": {"electrons_per_atom": 9.7, "centre_eV": -2.39, "lower_mark_eV": -4.1, "upper_mark_eV": -0.9}, "Al 3p": {"electrons_per_atom": 2.0, "centre_eV": -4.3, "lower_mark_eV": -7.5, "upper_mark_eV": -1.4}}, "states_at_the_fermi_level_per_eV_per_atom": 0.24, "mean_states_per_eV_per_atom_in_ranges_from_the_fermi_level": {"−1.5 to 0 eV": 0.62, "−0.3 to 0 eV": 0.28, "0 to 0.3 eV": 0.19, "0 to 1.5 eV": 0.32}, "shares_at_the_fermi_level_percent": {"Rh 4d": 68, "Al 3p": 16, "Cu 3d": 8, "the rest": 8}, "states_at_the_fermi_level_per_eV_per_atom_of_its_element": {"Rh 4d": 0.33, "Cu 3d": 0.24, "Al 3p": 0.092}}, "ground_state": {"method": "r²SCAN", "program": "our DFT code", "energy_above_hull_meV_per_atom": 0, "magnetic_order": "none"}, "notes_on_the_results": {"notes": ["Within 1.5 eV of the Fermi level the density of states, per eV and atom and averaged over about 0.1 eV, is highest (1.57) at the lower end of that range. Within 1.5 eV of the Fermi level it is lowest (0.16) at +0.30 eV."]}, "run_times": {"this_property": ["Our DFT code, r²SCAN single point with density of states (12 atoms, 486 k-points, 3,179-point k-mesh for the density of states): 39 s on 16 vCPUs (AMD EPYC)."]}}